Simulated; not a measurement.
{"material": "amorphous Mg₄₆Si₂₉Al₁₄Ta₁₁ oxide", "family": "silicate, aluminate and oxynitride glasses", "design": {"Al": 14, "Mg": 46, "Sr": 0, "La": 0, "Y": 0, "Sc": 0, "Ta": 11, "Ti": 0, "nitrogen": 0}, "nominal_atomic_percent": {"Mg": 18.22, "Si": 11.48, "Al": 5.54, "Ta": 4.36, "O": 60.4}, "method": "One small cell of this glass, which a learned potential quenched from the melt. r²SCAN in the DFT code relaxed the atoms without spin, in a cell whose volume the potential had set, and HSE06 was run on the result. A gap lies between a cell's highest filled and lowest empty levels at Γ, so tail and defect states count. The formation energy is from the elements' crystals and O₂ and N₂ molecules, with no correction. The quench is many orders of magnitude faster than any real melt's, and the glass has no hydrogen or pores, so a deposited film may be denser or lighter. This composition may crystallise or unmix when it is really melted.", "check_against_measurements": "None of these values has been checked against measurements.", "atoms_in_the_cell": {"Al": 4, "Mg": 14, "O": 48, "Si": 9, "Ta": 4}, "shows_crystalline_order": false, "formation_energy_ev_per_atom": -2.959, "r2scan_gap_ev": 4.017, "hse06_gap_ev": 5.239, "relaxation": {"converged": true, "steps": 10, "energy_change_ev": -0.252, "largest_force_left_ev_per_angstrom": 0.047}, "structure_from_the_learned_potential": {"cubic_cell_side_angstrom": 9.97, "positions_angstrom": {"Al": [[3.717, 0.563, 3.951], [5.879, 1.364, 5.863], [7.677, 8.293, 0.708], [2.852, 2.233, 1.444]], "Mg": [[9.364, 5.803, 5.231], [0.999, 7.678, 0.923], [4.361, 8.651, 6.627], [4.3, 7.196, 9.94], [5.554, 0.227, 1.324], [4.673, 3.851, 5.03], [8.793, 1.301, 4.975], [2.965, 2.771, 8.043], [0.689, 3.483, 6.508], [8.539, 5.804, 9.154], [2.136, 5.964, 5.246], [7.371, 3.063, 0.021], [0.721, 0.648, 2.078], [6.765, 6.802, 6.859]], "O": [[0.445, 6.161, 9.513], [0.857, 5.547, 6.857], [1.753, 1.805, 6.712], [8.463, 3.893, 1.467], [2.875, 5.964, 8.719], [3.052, 9.501, 5.277], [1.387, 3.773, 8.492], [1.589, 9.563, 0.38], [5.279, 6.453, 8.169], [3.878, 4.296, 6.893], [7.808, 4.093, 8.417], [4.943, 9.506, 3.248], [3.467, 6.883, 6.35], [5.595, 0.351, 7.323], [8.353, 7.289, 7.818], [8.851, 2.769, 6.33], [7.656, 6.53, 0.827], [9.43, 1.927, 3.273], [2.568, 1.058, 2.766], [0.672, 4.116, 4.597], [7.202, 9.233, 2.07], [4.447, 1.828, 4.945], [7.661, 5.225, 6.09], [8.402, 8.083, 4.38], [0.324, 8.71, 2.565], [5.813, 4.082, 3.288], [8.646, 5.264, 3.46], [6.281, 3.005, 6.349], [5.996, 4.326, 0.842], [7.016, 0.511, 4.827], [0.478, 8.915, 7.533], [3.137, 6.711, 1.482], [6.314, 6.843, 3.086], [6.585, 1.331, 9.68], [8.158, 0.031, 7.866], [1.173, 5.268, 2.224], [6.523, 8.747, 9.41], [2.967, 9.577, 7.948], [0.775, 7.196, 4.743], [9.21, 8.61, 9.9], [1.137, 2.711, 1.534], [0.279, 9.824, 5.007], [4.799, 2.009, 1.782], [3.105, 1.638, 9.697], [5.93, 8.037, 5.61], [3.33, 5.231, 3.885], [3.493, 4.027, 1.658], [4.187, 9.171, 0.234]], "Si": [[5.075, 3.568, 1.928], [1.332, 5.374, 8.442], [3.947, 5.83, 7.46], [9.965, 8.424, 4.101], [7.652, 3.766, 6.815], [2.775, 5.425, 2.368], [9.046, 8.668, 8.271], [2.93, 9.946, 9.577], [6.668, 0.173, 8.562]], "Ta": [[6.563, 8.652, 3.926], [1.65, 9.959, 6.467], [7.194, 5.365, 2.311], [0.019, 3.705, 2.78]]}}, "structure_relaxed_by_dft": {"cubic_cell_side_angstrom": 9.97, "positions_angstrom": {"Al": [[3.691, 0.543, 3.975], [5.863, 1.37, 5.849], [7.539, 8.279, 0.67], [2.916, 2.192, 1.485]], "Mg": [[9.359, 5.893, 5.203], [0.703, 7.903, 0.803], [4.292, 8.633, 6.625], [4.461, 7.193, 9.926], [5.464, 0.087, 1.358], [4.662, 3.85, 5.059], [8.78, 1.394, 4.86], [2.891, 2.817, 8.131], [0.665, 3.546, 6.488], [8.504, 5.742, 9.226], [2.113, 5.943, 5.198], [7.507, 3.029, 9.943], [0.696, 0.755, 2.096], [6.734, 6.74, 6.836]], "O": [[0.403, 6.253, 9.531], [0.819, 5.603, 6.866], [1.688, 1.811, 6.759], [8.632, 4.066, 1.32], [2.839, 6.011, 8.739], [3.003, 9.527, 5.333], [1.316, 3.838, 8.513], [1.457, 9.682, 0.341], [5.262, 6.402, 8.149], [3.815, 4.275, 6.949], [7.834, 4.091, 8.352], [4.918, 9.437, 3.353], [3.449, 6.852, 6.341], [5.508, 0.363, 7.304], [8.292, 7.212, 7.832], [8.849, 2.787, 6.26], [7.492, 6.527, 0.79], [9.461, 2.085, 3.204], [2.561, 1.007, 2.768], [0.697, 4.231, 4.565], [7.113, 9.166, 2.071], [4.432, 1.831, 4.928], [7.649, 5.216, 6.005], [8.418, 8.128, 4.456], [0.232, 8.813, 2.551], [5.93, 3.991, 3.314], [8.733, 5.346, 3.371], [6.27, 3.011, 6.332], [6.122, 4.143, 0.876], [7.02, 0.523, 4.821], [0.414, 8.869, 7.517], [3.831, 6.458, 1.596], [6.431, 6.792, 3.22], [6.64, 1.326, 9.629], [8.031, 9.906, 7.77], [1.459, 5.31, 2.225], [6.353, 8.746, 9.399], [2.896, 9.551, 7.968], [0.816, 7.267, 4.692], [9.047, 8.643, 9.849], [1.228, 2.738, 1.507], [0.281, 9.913, 4.983], [4.869, 1.857, 1.85], [3.143, 1.62, 9.713], [5.899, 8.048, 5.656], [3.453, 5.14, 4.002], [3.627, 3.871, 1.778], [4.028, 9.116, 0.322]], "Si": [[5.21, 3.403, 1.97], [1.289, 5.451, 8.45], [3.898, 5.819, 7.482], [9.96, 8.489, 4.102], [7.655, 3.773, 6.756], [3.064, 5.36, 2.434], [8.954, 8.626, 8.207], [2.854, 9.949, 9.588], [6.591, 0.162, 8.532]], "Ta": [[6.561, 8.648, 3.992], [1.586, 0.007, 6.492], [7.199, 5.345, 2.333], [0.136, 3.828, 2.693]]}}, "run_times": ["a learned potential's quench at 7 K/ps in LAMMPS, 4 melts to a run, 4 runs (401 to 402 atoms): 3,930 to 5,103 s each on 4 vCPUs (AMD EPYC).", "a learned potential's quench of 6 small cells in LAMMPS (81 atoms): 215 s on 4 vCPUs (AMD EPYC).", "r²SCAN relaxation, 6 runs (78 to 81 atoms): 39 to 96 s each on 16 vCPUs (AMD EPYC, Intel Xeon).", "r²SCAN single point, 6 runs (78 to 81 atoms): 6 to 15 s each on 16 vCPUs (AMD EPYC, Intel Xeon).", "HSE06 single point, 6 runs (78 to 81 atoms): 14 to 26 s each on 16 vCPUs (AMD EPYC, Intel Xeon)."]}